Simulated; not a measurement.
{"series": "Adsorption of SiH4 on hydroxylated HfO₂", "what_changes": "its form and face", "about": "These values are gathered from the members' own records, and the series may have further members that aren't given here. A pair of members is compared in the methods that have both. The methods disagree on it if two put it in opposite orders, each by more than any stated margin, and it's otherwise too close to tell if one is within that margin. Signs are counted likewise. A percentage is null where the mean size is within the margin. Agreement between methods doesn't show that they're right.", "quantities": [{"quantity": "adsorption energy, in eV", "methods_and_checks": ["Plane-wave PAW DFT, with one adsorbate in a periodic slab's cell. A learned potential proposed the poses, r²SCAN+rVV10 relaxed the best, and the other functionals took its lowest structure, which they relaxed again on metals and left as it was elsewhere, so another form may be lower in them. Each value is for the lowest structure found in which the adsorbate stays whole, counted from the clean slab and the free adsorbate, and is negative for binding. A member that reacted in every start, or in effect in its lowest structure, is missing. Reactions weren't searched for and no barrier was calculated, so a member with no remark on a lower product may be only metastable too. Members can also differ in their cell, as each one's coverage shows, and unlike surfaces in their slab's thickness and in how fully they're ended."], "members": [{"member": "hydroxylated monoclinic HfO₂(-111), with 2.3 terminal OH and 2.3 bridging OH per nm²", "note": "0.8 per nm²; Si bonded to the surface's O at 1.71 Å; its class is unchecked against measurements", "r²SCAN+rVV10": -0.57, "rev-vdW-DF2": -0.28, "RPBE-D3": -0.11, "HSE06-D3": -0.71, "ωB97M-V": -0.48}, {"member": "hydroxylated monoclinic HfO₂(001), with 7.6 bridging OH per nm²", "note": "0.9 per nm²; no bond to the surface; its class is unchecked against measurements", "r²SCAN+rVV10": -0.34, "rev-vdW-DF2": -0.27, "RPBE-D3": -0.32, "HSE06-D3": -0.4, "ωB97M-V": -0.37}, {"member": "amorphous HfO₂ with 6.7 OH per nm²", "note": "0.8 per nm²; H partly bonded to the surface's Hf at 2.63 Å, reaching below the outermost atoms; its class is unchecked against measurements", "r²SCAN+rVV10": -0.4, "rev-vdW-DF2": -0.33, "RPBE-D3": -0.39, "HSE06-D3": -0.51, "ωB97M-V": -0.45}], "agreement": {"margin": 0.05, "all methods": {"on_each_member's_sign": {"agree": 3, "disagree": 0}, "on_each_pair's_order": {"agree": 1, "disagree": 2}}, "rev-vdW-DF2 against r²SCAN+rVV10": {"on_each_member's_sign": {"agree": 3, "disagree": 0}, "on_each_pair's_order": {"agree": 1, "disagree": 0, "too_close_to_tell": 2}, "mean_difference": 0.143, "mean_absolute_difference_as_percent_of_the_mean_size": 32.8, "mean_absolute_difference_in_changes_between_members_as_percent_of_their_mean_size": 95.7}, "RPBE-D3 against r²SCAN+rVV10": {"on_each_member's_sign": {"agree": 3, "disagree": 0}, "on_each_pair's_order": {"agree": 1, "disagree": 2}, "mean_difference": 0.163, "mean_absolute_difference_as_percent_of_the_mean_size": 37.4, "mean_absolute_difference_in_changes_between_members_as_percent_of_their_mean_size": 195.7}, "HSE06-D3 against r²SCAN+rVV10": {"on_each_member's_sign": {"agree": 3, "disagree": 0}, "on_each_pair's_order": {"agree": 3, "disagree": 0}, "mean_difference": -0.103, "mean_absolute_difference_as_percent_of_the_mean_size": 23.7, "mean_absolute_difference_in_changes_between_members_as_percent_of_their_mean_size": 34.8}, "ωB97M-V against r²SCAN+rVV10": {"on_each_member's_sign": {"agree": 3, "disagree": 0}, "on_each_pair's_order": {"agree": 2, "disagree": 0, "too_close_to_tell": 1}, "mean_difference": 0.00333, "mean_absolute_difference_as_percent_of_the_mean_size": 13.0, "mean_absolute_difference_in_changes_between_members_as_percent_of_their_mean_size": 60.9}}}]}